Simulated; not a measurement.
{"film": "amorphous In–Ga–Zn oxide (In:Ga:Zn = 10:1:1)", "defect": "one F in place of an O", "series": "F atoms in place of O in amorphous In–Ga–Zn oxide (In:Ga:Zn = 10:1:1), from site to site", "method": "Plane-wave PAW DFT in our DFT code, at the one k-point (¼, ¼, ¼) and at the film's own fixed lattice. r²SCAN found the structures, with the middle of a smooth cutoff at 330 eV in the searches and then at 540 eV. HSE06, DD-PBE0 and HISS are single points at those structures, at 510 eV. DD-PBE0 has 1/ε∞ = 0.25 of exact exchange, by the film's calculated ε∞, and HISS is a double range-separated hybrid. An even number of electrons was relaxed without spin, and then tested for a lower magnetic state in r²SCAN, but not in the hybrids. \"HSE06, relaxed\" is no single point, but has each structure converged again in HSE06. At each charge DFT relaxed starting structures about the site. Where a first round of those gave a form of the wanted sort, with an even number of electrons, a learned potential proposed more. The lowest form of that sort was taken, which needn't be the lowest in the cell. Where hops were searched, it then settled, step by step, into any lower minimum that it reaches with its charge kept, either over less than 0.2 eV or, if that minimum is no hop away, by a way no higher than its lowest hop. The film wasn't annealed about it. At +1 it's the ion F⁻ at the chosen O's site, or within 2.5 Å of it. At −1, r²SCAN searched for a form that traps two further electrons on metals, of which one lies within 4.2 Å of that site or of the ion. Where there is none, or the level (+1/−1) lies over the conduction edge, it's a shallow donor as far as this search shows, and any such trap is at most metastable. Its starts had the ion at or beside its site, so that form and level are for an ion that has had no time to diffuse away. Parting into a neutral vacancy and a distant ion is often lower, and is estimated apart, where both were calculated. That adds the vacancy's formation energy to that of the added ion that is its cell's lowest in r²SCAN, with no interaction or barrier. Charge 0 wasn't searched, since all three traps of one electron that we tested gave it to the band in a larger cell. A hop moves the defect by over 1.5 Å, or changes which anions are bonded to each other. It keeps its charge all the way, and in r²SCAN has a barrier back of at least 0.15 eV. Ways on which the charge leaves for a band weren't aimed at, and don't count. A move of under 2.5 Å counts only if the ion both loses a metal and gains one. Changing places with an O was hardly searched. A hop may only cross the void that it's in, and leaving that can take several times as much, so the lowest doesn't show how mobile it is. Its hops were aimed at places between the film's atoms. Most leave its own site vacant, though an O may move in. Those by way of a second vacancy, which may be far lower, weren't searched. A hop's barrier is r²SCAN's highest saddle over the start, with no zero-point energy or correction for images. Where it has several, those within 0.1 eV of that one were tested too, and some lower ones, as where its prefactor is large. Its rate adds the waiting time over any of them that lengthens the wait by a quarter or more in some method. An untested one may still be the slowest. A rate is along that one way, and counts no time in any minimum but the start. A hop's end may fall further. A single hop may be undone, so these aren't the activation energies of diffusion. Climbing-image nudged elastic bands (NEBs) ran towards the likeliest neighbouring minima. A saddle was sought at each hump, and any that converged was relaxed down both sides, until saddles, or NEBs with no hump, joined the two ends, or a few rounds had run. The lowest hops found are given, with each sort of end in turn. Rates are from harmonic transition-state theory with quantum modes and no thermal expansion, times Skodje and Truhlar's tunnelling factor for a parabolic barrier. A prefactor is one saddle's rate divided by exp(−barrier/kT), so it includes the zero-point energy, which the barrier leaves out. Every method's rate has r²SCAN's prefactor, in which any other mode within 15 cm⁻¹ of zero counts as 15. The modes are the whole cell's, at the lower cutoff. Structures and charges are r²SCAN's. A way that was still unjoined after a few rounds of NEBs was dropped, unless those put it under every joined hop, in which case more were run. In, Ga and Zn count as bonded to O, F or N within 2.65, 2.35 and 2.5 Å, and to Cl within 0.35 more. Two anions are bonded within 2.1 Å, or 2.3 with Cl. A metal's count of O leaves out an added O₂. Its bond to O is broken or made if it passes that length by 0.15 Å on both sides.", "film's_making": "The film is modelled by 7 cubic, periodic and stoichiometric cells of 177 atoms, with no surface and no hydrogen of their own. A learned potential cooled each from a melt, at 30 K/ps from 1,900 to 700 K, at no pressure. Most compositions were cooled more slowly, but those like this one then tend to crystallise. 1 more of this film's cells was dropped for beginning to crystallise. r²SCAN relaxed the cells to zero pressure, though a cube keeps a shear stress of about 1 GPa, and aged them: it put a vacancy (neutral, and +2) or a proton at each O, or a hydride beside each metal atom, relaxed, undid that and relaxed again, and kept any form that was over 0.04 eV lower with no O–O or metal–metal bond. A wider search can still find lower ones. A sputtered or ALD film isn't made so, and its structure may differ.", "known_errors": "At 14 sites of seven such defects in two compositions, r²SCAN's search was repeated with about twice the starts and paths. Two, of F and Cl in an O's place, found lower starts and hadn't ended. Of the others' 14 lowest barriers, eight stayed within 0.05 eV, and six fell, by 3 to 23%, so a lower hop is often missed. Converged again in cells four times as large, in r²SCAN at the lower cutoff, 13 barriers moved by 0.06 eV (root mean square; 4% of their mean), and one of them by about 20%. Another, which moves 26 atoms, didn't converge there. At the same structures, 94 r²SCAN barriers, none of them O₂'s, differed in VASP by 0.05 eV (root mean square; 4% of their mean), and the oxide ion's by 9%. Against the RPA at the same structures, 131 barriers of F, Cl, N₂ and the oxide ion differed by 8% in r²SCAN, 4% in HSE06, 5% in DD-PBE0 and 14% in HISS (root mean squares, over their mean of 1.3 eV). These defects' prefactors weren't tested, and nor was the harmonic approximation.", "lab_check": "We know of no measured barrier or rate that is surely this defect's, so these values are unchecked.", "cell": {"atoms": "In60 Ga6 Zn6 O105", "side_Å": 13.43, "film's_density_g/cm³": 6.57}, "site": "cell 7, site 116 (In3Ga), an O that was chosen at random, apart from its cell's others", "charges": [{"charge": "+1", "start": {"it_is": "a fluoride ion", "its_anions": [{"atom": "F", "its_metals_(and_how_many_O_each_has)": "Ga at 1.91 Å (4 O), In at 2.28 Å (5 O), In at 2.44 Å (4 O)", "Bader_charge_e": -0.81}]}, "search": "18 relaxations at neighbouring places, 13 NEBs and 14 saddles, some of which may be the same", "hops": [{"hop": "F changes places with an O", "its_move_Å": 2.84, "its_metals": {"kept": "In", "lost": "InGa", "gained": "In2"}, "from_its_site_at_the_start_and_the_end_Å": [0.1, 2.8], "an_O_ends_within_1_Å_of_where_it_was": true, "saddles_on_the_way": 2, "film's_change": {"furthest_move": "F by 2.84 Å", "move_over_0.5_Å": "1 F and 1 O", "bonds_broken": "1 In–O", "bonds_made": "1 In–O and 1 Ga–O"}, "saddle": {"its_unstable_mode_moves_most": "O", "its_anions": [{"atom": "F", "its_metals_(and_how_many_O_each_has)": "In at 2.23 Å (5 O), In at 2.24 Å (5 O)", "Bader_charge_e": -0.8}], "moving_O's_metals": "In at 1.99 Å (5 O), In at 2.01 Å (5 O)", "atoms_within_3.5_Å_of_the_moving_O_xyz": "O 0.00 0.00 0.00; In 0.46 1.22 -1.50; In -0.48 -1.03 1.66; O -2.52 -0.97 0.62; In -2.66 0.77 -0.44; O -1.65 0.87 -2.23; F 0.51 0.61 2.81; O 1.18 -0.11 -3.01; In 1.97 -1.72 -1.97; O 2.38 2.00 -1.12; O -0.92 -3.06 0.94", "imaginary_wavenumber_cm⁻¹": 161}, "end": {"it_is": "a fluoride ion", "its_anions": [{"atom": "F", "its_metals_(and_how_many_O_each_has)": "In at 2.17 Å (5 O), In at 2.25 Å (4 O), In at 2.27 Å (5 O)", "Bader_charge_e": -0.79}]}, "end_over_the_start_eV": {"r²SCAN": -0.3, "HSE06": -0.31, "DD-PBE0": -0.31, "HISS": -0.36}, "barrier_eV": {"r²SCAN": 1.98, "HSE06": 1.97, "DD-PBE0": 1.98, "HISS": 2.03}, "barrier's_range_across_methods": {"eV": 0.06, "percent_of_their_mean": 3}, "zero-point_change_eV": -0.04, "rates": {"100 °C": {"prefactor_THz": 810.0, "log10_of_the_rate_per_second": {"r²SCAN": -11.8, "HSE06": -11.7, "DD-PBE0": -11.8, "HISS": -12.5}, "range_in_decades": 0.8}, "250 °C": {"prefactor_THz": 790.0, "log10_of_the_rate_per_second": {"r²SCAN": -4.2, "HSE06": -4.1, "DD-PBE0": -4.2, "HISS": -4.7}, "range_in_decades": 0.6}, "400 °C": {"prefactor_THz": 780.0, "log10_of_the_rate_per_second": {"r²SCAN": 0.1, "HSE06": 0.1, "DD-PBE0": 0.1, "HISS": -0.3}, "range_in_decades": 0.5}}}], "barriers_of_the_other_hops_that_were_found,_in_r²SCAN_at_the_lower_cutoff_eV": [2.13, 2.26, 2.9], "notes": ["r²SCAN's search also met a minimum 0.36 eV under the start, with the defect 3.2 Å away and 5 of the atoms moved by over 0.5 Å.", "At the start, relaxing in HSE06 led to another structure, with a move of 0.6 Å, so that has no value."]}], "note_on_the_runs": "A run of rough relaxations has up to four, with the time of all and the steps of the longest.", "run_times": ["rough r²SCAN relaxations of a search, in our DFT code, 5 runs (177 atoms): 606 to 1,332 s each on 4 vCPUs (AMD EPYC, Intel Xeon).", "rough r²SCAN bands, with their saddles and descents, in our DFT code, 13 runs (177 atoms): 254 to 7,716 s each on 4 vCPUs (AMD EPYC, AMD EPYC 9755, Intel Xeon).", "r²SCAN saddle search and single point, in our DFT code (177 atoms): 566 s on 8 vCPUs (Intel Xeon).", "single points in HSE06, DD-PBE0, HISS, with the search for lower states, in our DFT code, 2 runs (177 atoms): 41 to 55 s each on one H100.", "HSE06 saddle search and single point, in our DFT code (177 atoms): 33 s on one H100.", "r²SCAN relaxation and single point, in our DFT code (177 atoms): 608 s on 8 vCPUs (Intel Xeon).", "HSE06 relaxation and single point, in our DFT code (177 atoms): 26 s on one H100.", "the whole cell's rough r²SCAN force constants, by finite differences, in our DFT code, 2 runs (177 atoms): 243 to 247 s each on one H100."]}